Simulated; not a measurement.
{"series": "Local modes of Al on a site of Zn paired with another defect, in zinc-blende ZnSe", "what_changes": "the partner, with the pair's charge", "about": "These values are gathered from the members' own records, and the series may have further members that aren't given here. A pair of members is compared in the methods that have both. The methods disagree on it if two put it in opposite orders, each by more than any stated margin, and it's otherwise too close to tell if one is within that margin. Signs are counted likewise. A percentage is null where the mean size is within the margin. Agreement between methods doesn't show that they're right.", "quantities": [{"quantity": "the harmonic wavenumber of the highest local vibrational mode of the defect's light atoms and their neighbours, in cm⁻¹", "methods_and_checks": ["Plane-wave PAW DFT in VASP, by finite displacements, in cells of 64 to 224 sites. Each method relaxes the defect itself, on one fixed lattice. A mode counts as local only outside the host's phonon bands, so a defect with none may still vibrate faster than one whose mode lies in a gap between them. Another method's value is for the mode that is highest in r²SCAN, though it may not be that method's own highest. It's r²SCAN's value times their ratio, which may be from a smaller cell or fewer k-points. A small v is a vacancy. For modes of heavier atoms, r²SCAN passed a check against 45 measured lines in semiconductors, with none in an oxide. It found no mode for one. Its harmonic values of the rest were 2.0% off on average and 9% at worst, and its changes between defects in one host were 8% off, with the right sign in 269 of the 270 that were over 3%. HSE06 was about 2% off, and PBEsol and RPBE 3 to 4% too low."], "members": [{"member": "Al_Zn–v_Zn(-1)", "note": "In r²SCAN it lies 54% above the host's phonon bands. The light atom with the largest share is Al (83%), which is nearest to Se at 2.36 Å and Se at 2.43 Å.", "r²SCAN": 381.0, "HSE06": 385.0, "PBEsol": 365.0, "RPBE": 375.0}, {"member": "Al_Zn–In_Zn(0)", "note": "In r²SCAN it lies 36% above the host's phonon bands. The light atom with the largest share is Al (79%), which is nearest to Se at 2.46 Å and Se at 2.46 Å.", "r²SCAN": 338.0, "HSE06": 343.0, "PBEsol": 330.0, "RPBE": 341.0}], "agreement": {"margin": 10.0, "all methods": {"on_each_member's_sign": {"agree": 2, "disagree": 0}, "on_each_pair's_order": {"agree": 1, "disagree": 0}}, "HSE06 against r²SCAN": {"on_each_member's_sign": {"agree": 2, "disagree": 0}, "on_each_pair's_order": {"agree": 1, "disagree": 0}, "mean_difference": 4.5, "mean_absolute_difference_as_percent_of_the_mean_size": 1.3, "mean_absolute_difference_in_changes_between_members_as_percent_of_their_mean_size": 2.3}, "PBEsol against r²SCAN": {"on_each_member's_sign": {"agree": 2, "disagree": 0}, "on_each_pair's_order": {"agree": 1, "disagree": 0}, "mean_difference": -12.0, "mean_absolute_difference_as_percent_of_the_mean_size": 3.3, "mean_absolute_difference_in_changes_between_members_as_percent_of_their_mean_size": 18.6}, "RPBE against r²SCAN": {"on_each_member's_sign": {"agree": 2, "disagree": 0}, "on_each_pair's_order": {"agree": 1, "disagree": 0}, "mean_difference": -1.5, "mean_absolute_difference_as_percent_of_the_mean_size": 1.3, "mean_absolute_difference_in_changes_between_members_as_percent_of_their_mean_size": 20.9}}}]}